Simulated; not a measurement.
{"material": "P6₃/mmc Cd(10-10) on I-42m Cu₂CdGeSe₄(001)", "family": "metals on semiconductors and insulators", "design": {"substrate": "Cu2CdGeSe4", "film": "Cd", "fit": 1}, "method": "One abrupt interface between two stoichiometric slabs in vacuum, at 0 K, with the film strained to the substrate. Indices are on the axes of each space group's standard setting. Each crystal was relaxed beforehand in r²SCAN+rVV10 in VASP. The learned potential PET-MAD ranked its faces and endings, and with D3 chose the arrangement, and but for magnetic metals and some other magnets set the film's thinning and inner displacements and each slab's far face, which DFT holds as they are. r²SCAN+rVV10 in our DFT code (PAW, 480 eV, dipole correction) relaxed up to 6 Å on each side of the interface, and the same atoms of each slab alone, for up to three pairs of endings. The values are those of the pair with the highest work of separation less the cost of its two cuts, which is the potential's less what the bare slabs gain in DFT. Band edges are those of the unstrained bulk crystals in HSE06, plus any spin–orbit shift from r²SCAN in VASP, lined up by the atoms' potentials in each slab's middle, and followed to the interface along any field there.", "check_against_measurements": {"summary": "The barriers were compared with published measurements on 249 pairs, whatever face was measured and with a pair's two barriers related by its measured gap, and were 0.45 eV off for electrons and 0.53 for holes (root mean square), with the largest misses on wide gaps. Their differences between two substrates under one metal beat predicting none, though for electrons only narrowly without the gaps of over 5 eV, but those between two metals on one substrate didn't: they were 0.44 eV off against 0.38, though 70% of those measured at 0.2 eV or more had the right sign. The works were compared with those of 62 pairs, mostly from liquid drops on ceramics or glass and then raised by 28% (the median by which the solid metals' calculated surface energies exceed their liquids' measured surface tensions), and were 0.76 J/m² too high on average, most of all on nitrides, SiC and diamond, and their differences were worse than predicting none (1.04 against 0.54 J/m²). The dipole is unchecked. Where two metals' barriers were calculated to differ by 0.65 eV or more, the measured difference was typically a third of that, so a ranking of metals is the calculation's, and may not hold in real contacts. The 25 electron barriers that were calculated at 0.6 eV or less, with 1.5 eV or more for holes, were 0.5 eV too low on average. About a fifth of the library was added after this comparison: most of its magnets, ordered alloys and semimetals, every crystal of over 24 atoms, and those with Pr, Nd or a noble gas. Eleven electron barriers with those metals, seven of them Cr's, were then 0.77 eV off, or 0.43 without Cr on BN, which was 2.2 eV too low. Three more were stopped unfinished.", "properties": {"electron barrier": {"bar": "missed, with an error in a change of substrate of 0.63 eV, against a bar of 0.40 and 1.31 for predicting no change", "least_change_taken_as_resolved": "0.65 eV"}, "hole barrier": {"bar": "missed, with an error in a change of substrate of 0.80 eV, against a bar of 0.40 and 1.71 for predicting no change", "least_change_taken_as_resolved": "0.8 eV"}}, "failed": {"a barrier's change between two metals on one substrate": "an error of 0.44 eV, against a bar of 0.40 and 0.38 for predicting no change", "work of separation": "an error in a change of 1.04 J/m², against a bar of 0.45 and 0.54 for predicting no change"}}, "warnings": ["Nothing tests how far the two crystals would react in time, or whether this interface could be grown. Other faces, endings or oxygen contents can give very different values."], "caution": "Some of these results are doubtful; see the notes after them.", "substrate": {"formula": "Cu2CdGeSe4", "space_group": "I-42m", "lattice_lengths_A": [5.754, 5.754, 11.037], "face": "(001)", "cells_in_the_ending": 1, "outer_planes_before_relaxing": "Cu, Se₂ at 1.3 Å, CdGe at 2.8 Å (the cut goes through a plane of Cu₂, and leaves it partly filled, with Cu)", "on_the_relaxed_bare_face": "each element's outermost atom lies at a depth of 0.0 Å for Cu, 0.1 Å for Se, 1.5 Å for Cd and 1.6 Å for Ge", "hse06_gap_eV": 0.83, "r2scan_rvv10_gap_without_spin_orbit_coupling_eV": 0.17, "spin_orbit_coupling_included": true, "bare_ionisation_energy_eV": 5.3, "bare_electron_affinity_eV": 4.47}, "film": {"formula": "Cd", "space_group": "P6_3/mmc", "lattice_lengths_A": [2.981, 2.981, 5.549], "face": "(10-10)", "cells_in_the_ending": 1, "outer_planes_before_relaxing": "Cd, Cd at 0.9 Å, Cd at 2.6 Å", "note": "The lattice lengths are the unstrained crystal's, and the bare levels the strained film's.", "bare_work_function_eV": 4.16}, "fit": "2 cells of Cd(10-10) on 1 of Cu₂CdGeSe₄(001), with [1-210] along [100], in 33.1 Å² and 52 atoms; the film is strained by +3.7% and −3.5% in the plane and +0.5% along its normal", "values": {"electron_barrier_eV": -0.04, "hole_barrier_eV": 0.87, "work_of_separation_J_per_m2": 0.74, "shortest_distance_across_A": 2.65, "interface_dipole_eV": -0.27}, "standard_errors": {"electron_barrier_eV": 0.2, "hole_barrier_eV": 0.2, "interface_dipole_eV": 0.2}, "definitions": {"electron_barrier_eV": "The substrate's conduction edge less the Fermi level.", "hole_barrier_eV": "The Fermi level less the substrate's valence edge.", "work_of_separation_J_per_m2": "The energy to part the interface into two relaxed slabs, with the film still strained.", "shortest_distance_across_A": "The shortest distance between an atom of the substrate and one of the film.", "interface_dipole_eV": "How far joining raises the film's levels against the substrate's, from where a common vacuum level puts them.", "standard_errors": "Rough allowances for tied endings, a field in a slab, charge in r²SCAN's bands or a semimetal's gap on the k-mesh. They aren't statistical, and leave out the method's own error."}, "search": ["the learned potential PET-MAD, with D3's dispersion, relaxed 32 placings, and has a work of separation of 0.78 J/m² for this one", "Cu₂CdGeSe₄ ends, before relaxing and in one cell of its face, in Cu, Se₂ at 1.3 Å, CdGe at 2.8 Å (the cut goes through a plane of Cu₂, and leaves it partly filled, with Cu)", "Cd ends, before relaxing and in one cell of its face, in Cd, Cd at 0.9 Å, Cd at 2.6 Å"], "other_endings": [], "bonding": "shortest distance across 2.65 Å (Cd–Cu, the film's atom first); contacts within 1.17 times their covalent radii and 0.7 Å of both atoms' shortest: Cd–Cu 9.1 per nm² at 2.65–2.74 Å, Cd–Se 6.0 per nm² at 2.96–2.99 Å", "structure": {"cell_A": [[5.754, 0.0, 0.0], [0.0, 5.754, 0.0], [0.0, 0.0, 48.0]], "symbols": "Cu Se Se Cd Ge Se Se Cu Cu Se Se Cd Ge Se Se Cu Cu Se Se Cd Ge Se Se Cu Cu Se Se Cd Ge Se Se Cu Cd Cd Cd Cd Cd Cd Cd Cd Cd Cd Cd Cd Cd Cd Cd Cd Cd Cd Cd Cd", "substrate_atoms": 32, "positions_from_the_learned_potential_A": [[2.88, 0.01, 7.3], [1.17, 4.33, 7.36], [4.6, 1.44, 7.36], [2.87, 2.88, 8.81], [5.75, 5.75, 8.88], [4.41, 4.42, 10.37], [1.34, 1.33, 10.37], [5.75, 2.88, 11.62], [2.88, 5.75, 11.62], [4.2, 1.55, 12.88], [1.55, 4.2, 12.88], [0.0, 0.0, 14.38], [2.88, 2.88, 14.38], [1.55, 1.55, 15.88], [4.2, 4.2, 15.88], [2.88, 0.0, 17.14], [0.0, 2.88, 17.14], [1.33, 4.43, 18.4], [4.43, 1.33, 18.4], [2.88, 2.88, 19.9], [0.0, 0.0, 19.9], [4.43, 4.43, 21.39], [1.33, 1.33, 21.39], [0.01, 2.88, 22.65], [2.89, 0.01, 22.65], [4.23, 1.55, 23.93], [1.54, 4.23, 23.92], [5.75, 5.74, 25.45], [2.87, 2.88, 25.4], [1.57, 1.51, 26.97], [4.15, 4.24, 26.96], [5.58, 2.69, 28.06], [4.19, 3.05, 40.7], [5.63, 0.18, 40.17], [5.63, 3.06, 38.04], [1.31, 0.18, 37.35], [4.19, 3.06, 35.48], [5.63, 0.18, 34.61], [5.59, 3.0, 32.86], [1.36, 0.41, 32.02], [4.05, 2.77, 30.21], [5.67, 0.35, 29.47], [1.32, 3.05, 40.7], [2.75, 0.18, 40.17], [2.75, 3.06, 38.04], [4.18, 0.18, 37.35], [1.31, 3.06, 35.48], [2.75, 0.18, 34.61], [2.71, 3.11, 32.81], [4.2, 5.71, 31.99], [1.22, 3.44, 30.2], [2.83, 5.74, 29.11]], "relaxed_positions_A": [[2.88, 0.01, 7.3], [1.17, 4.33, 7.36], [4.6, 1.44, 7.36], [2.87, 2.88, 8.81], [5.75, 5.75, 8.88], [4.41, 4.42, 10.37], [1.34, 1.33, 10.37], [5.75, 2.88, 11.62], [2.88, 5.75, 11.62], [4.2, 1.55, 12.88], [1.55, 4.2, 12.88], [0.0, 0.0, 14.38], [2.88, 2.88, 14.38], [1.55, 1.55, 15.88], [4.2, 4.2, 15.88], [2.88, 0.0, 17.14], [0.0, 2.88, 17.14], [1.33, 4.43, 18.4], [4.43, 1.33, 18.4], [2.88, 2.88, 19.9], [0.0, 0.0, 19.9], [4.43, 4.43, 21.39], [1.33, 1.33, 21.39], [0.01, 2.88, 22.65], [2.89, 0.01, 22.66], [4.24, 1.54, 23.91], [1.54, 4.22, 23.91], [5.77, 5.75, 25.45], [2.88, 2.87, 25.4], [1.59, 1.51, 26.99], [4.16, 4.26, 26.95], [5.6, 2.72, 28.04], [4.16, 3.01, 40.68], [5.59, 0.14, 40.15], [5.59, 3.02, 38.02], [1.27, 0.14, 37.34], [4.15, 3.02, 35.46], [5.59, 0.14, 34.6], [5.57, 2.97, 32.83], [1.32, 0.35, 32.04], [4.03, 2.83, 30.17], [5.66, 0.4, 29.5], [1.28, 3.01, 40.68], [2.71, 0.14, 40.15], [2.71, 3.02, 38.02], [4.14, 0.14, 37.34], [1.27, 3.02, 35.46], [2.71, 0.14, 34.6], [2.7, 3.08, 32.81], [4.18, 5.72, 32.01], [1.22, 3.41, 30.2], [2.81, 5.71, 29.19]], "largest_force_eV_per_A": 0.016}, "notes_on_the_results": {"known_limit": "Against measurements of liquid metals on crystals with a gap, this method's works of separation did worse than predicting no change. They are those of ideal, clean faces, and can be many times the measured ones, above all on diamond, SiC and nitrides. Our DFT code often warns that a k-mesh, which is shifted off Γ, lacks the crystal's symmetry. For 107 bulk crystals with that warning, the HSE06 gaps were within 0.1 eV of VASP's. Its effect on the slabs is untested. ", "warnings": ["Cu₂CdGeSe₄'s bare levels, and so the dipole, are those of its partly filled plane, and may be far from a real surface's. So may the line-up, where the crystals hardly bond.", "The Fermi level has reached r²SCAN's own conduction band, whose carriers hold it back, so the barriers are less sure. The edges are read just behind the relaxed atoms.", "A negative barrier's size isn't reliable, since the edges were corrected after the charge had settled, and the k-mesh misses the band's extremum. It means that there is little or no barrier, and that the other is about the gap."]}, "run_times": ["structure search with the learned potential PET-MAD and D3 (52 atoms): 127 s on 16 vCPUs (AMD EPYC).", "r²SCAN+rVV10 potentials and edges of a bulk crystal in our DFT code (8 atoms): 15 s on 16 vCPUs (AMD EPYC).", "HSE06 band edges of a bulk crystal in our DFT code (8 atoms): 19 s on 16 vCPUs (AMD EPYC).", "r²SCAN+rVV10 relaxation of a slab in our DFT code, 3 runs (20 to 52 atoms): 36 to 169 s each on 16 vCPUs (AMD EPYC).", "r²SCAN+rVV10 single point of a slab in our DFT code, 3 runs (20 to 52 atoms): 32 to 175 s each on 16 vCPUs (AMD EPYC)."]}